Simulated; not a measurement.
{"formula": "AuMo6Se6", "space_group": "C2/m", "property": "Bader charges", "method": {"name": "r²SCAN+rVV10, with Bader's analysis of the density", "program": "our DFT code", "known_error": "In our tests on over 100 crystals, our DFT code's and VASP's mean charges of an element differed by 0.01 e in the median, and by about 0.3 e at most, in perchlorates, where our DFT code's match a calculation with all the electrons."}, "notes": ["Sites are numbered by element in the order of the structure's list, and are given only where an element's atoms differ by 0.05 e or more.", "A Bader charge is not an oxidation state: in a salt it's usually smaller, and in an alloy it also counts how the atoms share the space.", "Our own script averages the atoms' charges, and gives any maximum of the density on a bond between two like atoms of a non-metal or metalloid to those atoms.", "Electrons between the atoms, as in an electride, count as an atom's unless the density has a maximum there.", "The values leave out spin–orbit coupling."], "structure": {"cell": {"a": 16.332, "b": 4.471, "c": 8.809, "beta": 118.91}, "sites": [["Au", "2a", 0, 0, 0], ["Mo", "4i", 0.1431, 0, 0.3815], ["Mo", "4i", 0.2916, 0, 0.6971], ["Mo", "4i", 0.3143, 0, 0.4189], ["Se", "4i", 0.124, 0, 0.6575], ["Se", "4i", 0.1721, 0, 0.0996], ["Se", "4i", 0.4595, 0, 0.72]], "relaxed_in": "r²SCAN+rVV10", "starting_structure": "a guess, made by putting other elements into a known structure and scaling its cell"}, "values": {"mean_charges_e": {"Au": 0.02, "Mo": 0.66, "Se": -0.67}, "charges_of_unlike_sites_e": {"Se1": -0.71, "Se2": -0.61, "Se3": -0.68}, "mean_basin_volumes_Å3": {"Au": 23.1, "Mo": 14.5, "Se": 28.6}}, "ground_state": {"method": "r²SCAN+rVV10", "program": "our DFT code", "energy_above_hull_meV_per_atom": 117, "magnetic_order": "none"}, "run_times": {"this_property": ["Our DFT code, r²SCAN+rVV10 single point with Bader charges (13 atoms, 324 k-points): 45 s on 16 vCPUs (Intel Xeon)."]}}